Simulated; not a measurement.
{"material": "Pbca PdS₂(001) on Cmce Bi₂TeO₆(010)", "family": "junctions of semiconductors and insulators", "design": {"substrate": "Bi2TeO6", "film": "PdS2", "fit": 1}, "method": "One abrupt interface between two stoichiometric slabs in vacuum, at 0 K, with the film strained to the substrate. Indices are on the axes of each space group's standard setting. Each crystal was relaxed beforehand in r²SCAN+rVV10 in VASP. The learned potential PET-MAD ranked its faces and endings, and with D3 chose the arrangement, and but for magnetic metals and some other magnets set the film's thinning and inner displacements and each slab's far face, which DFT holds as they are. r²SCAN+rVV10 in our DFT code (PAW, 480 eV, dipole correction) relaxed up to 6 Å on each side of the interface, and the same atoms of each slab alone, for up to three pairs of endings. The values are those of the pair with the highest work of separation less the cost of its two cuts, which is the potential's less what the bare slabs gain in DFT. Band edges are those of the unstrained bulk crystals in HSE06, plus any spin–orbit shift from r²SCAN in VASP, lined up by the atoms' potentials in each slab's middle, and followed to the interface along any field there.", "check_against_measurements": {"summary": "The valence offsets were compared with published measurements on 103 pairs, whatever face was measured, and the conduction offsets on 40, many of them derived from measured gaps. They were 0.91 and 0.93 eV off (root mean square). Half of the valence offsets were within 0.38 eV, but 19 missed by over 1 eV, and the worst by 3.9 eV. Sorted afterwards, those with a face that is said to be made neutral by a partly filled plane, or with a warning of a field, did no better than predicting no change, and those with a gap of over 6 eV were about 1.2 eV off. The work and the dipole are unchecked. About a fifth of the library was added after this comparison: most of its magnets, ordered alloys and semimetals, every crystal of over 24 atoms, and those with Pr, Nd or a noble gas.", "properties": {"valence offset": {"bar": "missed, with a mean error in a change of 0.92 eV, against a bar of 0.35 and 1.76 for predicting no change", "least_change_taken_as_resolved": "0.95 eV"}, "conduction offset": {"bar": "missed, with a mean error in a change of 0.70 eV, against a bar of 0.35 and 1.42 for predicting no change", "least_change_taken_as_resolved": "0.95 eV"}}}, "known_limit": "Our DFT code often warns that a k-mesh, which is shifted off Γ, lacks the crystal's symmetry. For 107 bulk crystals with that warning, the HSE06 gaps were within 0.1 eV of VASP's. Its effect on the slabs is untested.", "warnings": ["Nothing tests how far the two crystals would react in time, or whether this interface could be grown. Other faces, endings or oxygen contents can give very different values."], "caution": "Some of these results are doubtful; see the notes after them.", "substrate": {"formula": "Bi2TeO6", "space_group": "Cmce", "lattice_lengths_A": [5.362, 16.491, 5.373], "face": "(010)", "cells_in_the_ending": 1, "outer_planes_before_relaxing": "O₂, Bi₂ at 1.3 Å, O₂ at 2.3 Å (the cut goes through a plane of O₄, and leaves it partly filled, with O₂)", "on_the_relaxed_bare_face": "each element's outermost atom lies at a depth of 0.0 Å for O, 1.0 Å for Bi and 4.1 Å for Te", "hse06_gap_eV": 2.97, "r2scan_rvv10_gap_without_spin_orbit_coupling_eV": 2.15, "spin_orbit_coupling_included": true, "bare_ionisation_energy_eV": 8.23, "bare_electron_affinity_eV": 5.26}, "film": {"formula": "PdS2", "space_group": "Pbca", "lattice_lengths_A": [5.48, 5.559, 7.543], "face": "(001)", "cells_in_the_ending": 1, "outer_planes_before_relaxing": "S₂, Pd₂ at 0.6 Å, S₂ at 1.2 Å", "on_the_relaxed_bare_face": "each element's outermost atom lies at a depth of 0.0 Å for S and 0.7 Å for Pd", "note": "The lattice lengths are the unstrained crystal's, and the bare levels the strained film's.", "hse06_gap_eV": 0.91, "r2scan_rvv10_gap_without_spin_orbit_coupling_eV": 0.12, "spin_orbit_coupling_included": true, "bare_ionisation_energy_eV": 5.24, "bare_electron_affinity_eV": 4.33}, "fit": "1 cell of PdS₂(001) on 1 of Bi₂TeO₆(010), with [100] along [100], in 28.8 Å² and 90 atoms; the film is strained by −2.1% and −3.3% in the plane and +5.4% along its normal", "values": {"valence_offset_eV": 2.12, "conduction_offset_eV": 0.06, "work_of_separation_J_per_m2": 0.45, "shortest_distance_across_A": 2.78, "interface_dipole_eV": -0.88, "alignment": "between types I and II, as the two conduction edges are nearly level"}, "standard_errors": {}, "definitions": {"valence_offset_eV": "The film's valence edge less the substrate's.", "conduction_offset_eV": "The film's conduction edge less the substrate's.", "work_of_separation_J_per_m2": "The energy to part the interface into two relaxed slabs, with the film still strained.", "shortest_distance_across_A": "The shortest distance between an atom of the substrate and one of the film.", "interface_dipole_eV": "How far joining raises the film's levels against the substrate's, from where a common vacuum level puts them."}, "search": ["the learned potential PET-MAD, with D3's dispersion, relaxed 32 placings, and has a work of separation of 0.37 J/m² for this one", "Bi₂TeO₆ ends, before relaxing and in one cell of its face, in O₂, Bi₂ at 1.3 Å, O₂ at 2.3 Å (the cut goes through a plane of O₄, and leaves it partly filled, with O₂)", "PdS₂ ends, before relaxing and in one cell of its face, in S₂, Pd₂ at 0.6 Å, S₂ at 1.2 Å"], "other_endings": [], "bonding": "shortest distance across 2.78 Å (S–O, the film's atom first); contacts within 1.17 times their covalent radii and 0.7 Å of both atoms' shortest: none", "structure": {"cell_A": [[5.362, 0.0, 0.0], [0.0, 5.373, 0.0], [0.0, 0.0, 61.44]], "symbols": "O O Bi Bi O O O O Te Te O O O O Bi Bi O O O O Bi Bi O O O O Te Te O O O O Bi Bi O O O O Bi Bi O O O O Te Te O O O O Bi Bi O O S S Pd Pd S S S S Pd Pd S S S S Pd Pd S S S S Pd Pd S S S S Pd Pd S S S S Pd Pd S S", "substrate_atoms": 54, "positions_from_the_learned_potential_A": [[3.95, 1.72, 6.63], [1.27, 0.97, 6.63], [2.91, 0.31, 7.68], [0.22, 2.38, 7.69], [2.53, 2.12, 8.96], [5.21, 0.56, 8.96], [4.23, 3.77, 10.27], [1.54, 4.29, 10.27], [2.64, 2.68, 10.77], [5.32, 0.0, 10.76], [1.06, 1.59, 11.23], [3.74, 1.1, 11.23], [2.68, 3.08, 12.6], [5.36, 4.98, 12.6], [2.68, 5.32, 13.62], [5.36, 2.74, 13.62], [1.34, 4.03, 14.88], [4.02, 4.03, 14.88], [1.34, 1.34, 14.92], [4.02, 1.34, 14.92], [0.0, 0.05, 16.19], [2.68, 2.63, 16.19], [5.36, 2.29, 17.2], [2.68, 0.39, 17.2], [1.34, 4.03, 18.58], [4.02, 4.03, 18.58], [5.36, 2.69, 19.03], [2.68, 0.0, 19.03], [4.02, 1.34, 19.47], [1.34, 1.34, 19.47], [5.36, 3.08, 20.85], [2.68, 4.98, 20.85], [5.36, 5.32, 21.86], [2.68, 2.74, 21.86], [4.02, 4.03, 23.13], [1.34, 4.03, 23.13], [4.02, 1.34, 23.17], [1.34, 1.34, 23.17], [2.68, 0.05, 24.44], [0.0, 2.63, 24.44], [2.68, 2.29, 25.45], [5.36, 0.39, 25.45], [4.29, 3.8, 26.81], [1.61, 4.27, 26.82], [2.71, 2.7, 27.28], [0.03, 5.36, 27.28], [1.15, 1.59, 27.8], [3.83, 1.11, 27.8], [2.85, 3.3, 29.08], [0.16, 4.77, 29.09], [2.37, 5.05, 30.42], [5.04, 2.95, 30.33], [1.4, 3.49, 31.35], [4.08, 4.43, 31.4], [4.25, 0.09, 54.81], [2.63, 2.77, 54.81], [2.1, 4.89, 54.11], [4.77, 2.2, 54.11], [5.32, 4.32, 53.45], [1.56, 1.63, 53.44], [2.63, 4.32, 50.84], [4.24, 1.63, 50.85], [4.78, 4.89, 50.17], [2.09, 2.2, 50.17], [1.56, 0.08, 49.48], [5.31, 2.77, 49.49], [4.24, 0.08, 46.88], [2.63, 2.77, 46.88], [2.09, 4.89, 46.2], [4.78, 2.2, 46.2], [5.31, 4.31, 45.52], [1.56, 1.63, 45.52], [2.63, 4.32, 42.9], [4.24, 1.63, 42.9], [4.78, 4.89, 42.22], [2.09, 2.2, 42.22], [1.56, 0.08, 41.54], [5.31, 2.77, 41.54], [4.24, 0.08, 38.93], [2.63, 2.77, 38.93], [2.1, 4.89, 38.25], [4.77, 2.2, 38.25], [5.31, 4.32, 37.57], [1.56, 1.63, 37.57], [2.65, 4.32, 34.97], [4.24, 1.61, 35.02], [4.78, 4.88, 34.28], [2.1, 2.2, 34.34], [1.56, 0.11, 33.65], [5.32, 2.74, 33.64]], "relaxed_positions_A": [[3.95, 1.72, 6.63], [1.27, 0.97, 6.63], [2.91, 0.31, 7.68], [0.22, 2.38, 7.69], [2.53, 2.12, 8.96], [5.21, 0.56, 8.96], [4.23, 3.77, 10.27], [1.54, 4.29, 10.27], [2.64, 2.68, 10.77], [5.32, 0.0, 10.76], [1.06, 1.59, 11.23], [3.74, 1.1, 11.23], [2.68, 3.08, 12.6], [5.36, 4.98, 12.6], [2.68, 5.32, 13.62], [5.36, 2.74, 13.62], [1.34, 4.03, 14.88], [4.02, 4.03, 14.88], [1.34, 1.34, 14.92], [4.02, 1.34, 14.92], [0.0, 0.05, 16.19], [2.68, 2.63, 16.19], [5.36, 2.29, 17.2], [2.68, 0.39, 17.2], [1.34, 4.03, 18.58], [4.02, 4.03, 18.58], [5.36, 2.69, 19.03], [2.68, 0.0, 19.03], [4.02, 1.34, 19.47], [1.34, 1.34, 19.47], [5.36, 3.08, 20.85], [2.68, 4.98, 20.85], [5.36, 5.32, 21.86], [2.68, 2.74, 21.86], [4.02, 4.03, 23.13], [1.34, 4.03, 23.13], [4.02, 1.34, 23.17], [1.34, 1.34, 23.17], [2.68, 0.05, 24.44], [0.0, 2.63, 24.44], [2.68, 2.29, 25.45], [5.36, 0.39, 25.45], [4.27, 3.81, 26.8], [1.59, 4.25, 26.8], [2.71, 2.7, 27.27], [0.03, 5.36, 27.28], [1.16, 1.58, 27.78], [3.84, 1.11, 27.78], [2.85, 3.31, 29.05], [0.16, 4.76, 29.06], [2.32, 5.06, 30.43], [5.0, 2.93, 30.31], [1.39, 3.47, 31.3], [4.07, 4.44, 31.36], [4.25, 0.09, 54.77], [2.64, 2.78, 54.77], [2.11, 4.89, 54.07], [4.78, 2.2, 54.07], [5.33, 4.32, 53.41], [1.57, 1.64, 53.4], [2.64, 4.32, 50.8], [4.24, 1.64, 50.81], [4.78, 4.89, 50.13], [2.1, 2.2, 50.13], [1.57, 0.09, 49.44], [5.32, 2.77, 49.45], [4.25, 0.08, 46.84], [2.64, 2.77, 46.84], [2.1, 4.89, 46.16], [4.78, 2.2, 46.16], [5.32, 4.32, 45.48], [1.56, 1.63, 45.48], [2.64, 4.32, 42.86], [4.25, 1.63, 42.86], [4.78, 4.89, 42.18], [2.1, 2.2, 42.18], [1.57, 0.09, 41.5], [5.32, 2.77, 41.5], [4.25, 0.08, 38.89], [2.64, 2.77, 38.89], [2.1, 4.89, 38.21], [4.78, 2.2, 38.21], [5.32, 4.32, 37.52], [1.56, 1.63, 37.52], [2.65, 4.34, 34.92], [4.24, 1.62, 34.97], [4.78, 4.89, 34.22], [2.1, 2.21, 34.3], [1.56, 0.13, 33.58], [5.32, 2.75, 33.58]], "largest_force_eV_per_A": 0.029}, "notes_on_the_results": {"warnings": ["Bi₂TeO₆'s bare levels, and so the dipole, are those of its partly filled plane, and may be far from a real surface's. So may the line-up, where the crystals hardly bond."]}, "run_times": ["structure search with the learned potential PET-MAD and D3 (90 atoms): 365 s on 16 vCPUs (AMD EPYC).", "r²SCAN+rVV10 potentials and edges of a bulk crystal in our DFT code, 2 runs (12 to 18 atoms): 5 to 8 s each on 16 vCPUs (AMD EPYC).", "HSE06 band edges of a bulk crystal in our DFT code, 2 runs (12 to 18 atoms): 8 to 26 s each on 16 vCPUs (AMD EPYC, Intel Xeon).", "r²SCAN+rVV10 relaxation of a slab in our DFT code, 3 runs (36 to 90 atoms): 53 to 397 s each on 16 vCPUs (AMD EPYC, Intel Xeon).", "r²SCAN+rVV10 single point of a slab in our DFT code, 3 runs (36 to 90 atoms): 25 to 104 s each on 16 vCPUs (AMD EPYC)."]}